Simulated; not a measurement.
{"material": "Ibam SiS₂(010) on I-42m Cu₂CdGeTe₄(001)", "family": "junctions of semiconductors and insulators", "design": {"substrate": "Cu2CdGeTe4", "film": "SiS2", "fit": 1}, "method": "One abrupt interface between two stoichiometric slabs in vacuum, at 0 K, with the film strained to the substrate. Indices are on the axes of each space group's standard setting. Each crystal was relaxed beforehand in r²SCAN+rVV10 in VASP. The learned potential PET-MAD ranked its faces and endings, and with D3 chose the arrangement, and but for magnetic metals and some other magnets set the film's thinning and inner displacements and each slab's far face, which DFT holds as they are. r²SCAN+rVV10 in our DFT code (PAW, 480 eV, dipole correction) relaxed up to 6 Å on each side of the interface, and the same atoms of each slab alone, for up to three pairs of endings. The values are those of the pair with the highest work of separation less the cost of its two cuts, which is the potential's less what the bare slabs gain in DFT. Band edges are those of the unstrained bulk crystals in HSE06, plus any spin–orbit shift from r²SCAN in VASP, lined up by the atoms' potentials in each slab's middle, and followed to the interface along any field there.", "check_against_measurements": {"summary": "The valence offsets were compared with published measurements on 103 pairs, whatever face was measured, and the conduction offsets on 40, many of them derived from measured gaps. They were 0.91 and 0.93 eV off (root mean square). Half of the valence offsets were within 0.38 eV, but 19 missed by over 1 eV, and the worst by 3.9 eV. Sorted afterwards, those with a face that is said to be made neutral by a partly filled plane, or with a warning of a field, did no better than predicting no change, and those with a gap of over 6 eV were about 1.2 eV off. The work and the dipole are unchecked. About a fifth of the library was added after this comparison: most of its magnets, ordered alloys and semimetals, every crystal of over 24 atoms, and those with Pr, Nd or a noble gas.", "properties": {"valence offset": {"bar": "missed, with a mean error in a change of 0.92 eV, against a bar of 0.35 and 1.76 for predicting no change", "least_change_taken_as_resolved": "0.95 eV"}, "conduction offset": {"bar": "missed, with a mean error in a change of 0.70 eV, against a bar of 0.35 and 1.42 for predicting no change", "least_change_taken_as_resolved": "0.95 eV"}}}, "warnings": ["Spin–orbit coupling may close or invert Cu₂CdGeTe₄'s gap, which these edges don't allow for, so they may be out by a few tenths of an eV.", "Nothing tests how far the two crystals would react in time, or whether this interface could be grown. Other faces, endings or oxygen contents can give very different values."], "caution": "Some of these results are doubtful; see the notes after them.", "substrate": {"formula": "Cu2CdGeTe4", "space_group": "I-42m", "lattice_lengths_A": [6.153, 6.153, 11.938], "face": "(001)", "cells_in_the_ending": 1, "outer_planes_before_relaxing": "Cu, Te₂ at 1.3 Å, CdGe at 3.0 Å (the cut goes through a plane of Cu₂, and leaves it partly filled, with Cu)", "on_the_relaxed_bare_face": "each element's outermost atom lies at a depth of 0.0 Å for Cu, 0.1 Å for Te, 1.6 Å for Cd and 1.8 Å for Ge", "hse06_gap_eV": 0.53, "r2scan_rvv10_gap_without_spin_orbit_coupling_eV": 0.16, "spin_orbit_coupling_included": true, "bare_ionisation_energy_eV": 4.84, "bare_electron_affinity_eV": 4.31}, "film": {"formula": "SiS2", "space_group": "Ibam", "lattice_lengths_A": [5.58, 9.494, 5.525], "face": "(010)", "cells_in_the_ending": 1, "outer_planes_before_relaxing": "S₂, Si₂ at 1.1 Å, S₂ at 2.3 Å", "on_the_relaxed_bare_face": "each element's outermost atom lies at a depth of 0.0 Å for S and 1.2 Å for Si", "note": "The lattice lengths are the unstrained crystal's, and the bare levels the strained film's.", "hse06_gap_eV": 3.88, "r2scan_rvv10_gap_without_spin_orbit_coupling_eV": 3.13, "spin_orbit_coupling_included": false, "bare_ionisation_energy_eV": 6.88, "bare_electron_affinity_eV": 3.0}, "fit": "5 cells of SiS₂(010) on 4 of Cu₂CdGeTe₄(001), with [10-2] along [100], in 151.4 Å² and 248 atoms; the film is strained by −0.4% and −1.4% in the plane and +1.6% along its normal", "values": {"valence_offset_eV": -2.5, "conduction_offset_eV": 0.85, "work_of_separation_J_per_m2": 0.19, "shortest_distance_across_A": 2.42, "interface_dipole_eV": -0.45, "alignment": "straddling (type I), with the lower conduction edge in Cu₂CdGeTe₄ and the higher valence edge in Cu₂CdGeTe₄"}, "standard_errors": {}, "definitions": {"valence_offset_eV": "The film's valence edge less the substrate's.", "conduction_offset_eV": "The film's conduction edge less the substrate's.", "work_of_separation_J_per_m2": "The energy to part the interface into two relaxed slabs, with the film still strained.", "shortest_distance_across_A": "The shortest distance between an atom of the substrate and one of the film.", "interface_dipole_eV": "How far joining raises the film's levels against the substrate's, from where a common vacuum level puts them."}, "search": ["the learned potential PET-MAD, with D3's dispersion, relaxed 32 placings, and has a work of separation of 0.23 J/m² for this one", "Cu₂CdGeTe₄ ends, before relaxing and in one cell of its face, in Cu, Te₂ at 1.3 Å, CdGe at 3.0 Å (the cut goes through a plane of Cu₂, and leaves it partly filled, with Cu)", "SiS₂ ends, before relaxing and in one cell of its face, in S₂, Si₂ at 1.1 Å, S₂ at 2.3 Å"], "other_endings": [], "bonding": "shortest distance across 2.42 Å (S–Cu, the film's atom first); contacts within 1.17 times their covalent radii and 0.7 Å of both atoms' shortest: S–Cu 1.3 per nm² at 2.42 Å", "structure": {"cell_A": [[12.305, 0.0, 0.0], [0.0, 12.305, 0.0], [0.0, 0.0, 56.0]], "symbols": "Cu Te Te Cd Ge Te Te Cu Cu Te Te Cd Ge Te Te Cu Cu Te Te Cd Ge Te Te Cu Cu Te Te Cd Ge Te Te Cu Cu Te Te Cd Ge Te Te Cu Cu Te Te Cd Ge Te Te Cu Cu Te Te Cd Ge Te Te Cu Cu Te Te Cd Ge Te Te Cu Cu Te Te Cd Ge Te Te Cu Cu Te Te Cd Ge Te Te Cu Cu Te Te Cd Ge Te Te Cu Cu Te Te Cd Ge Te Te Cu Cu Te Te Cd Ge Te Te Cu Cu Te Te Cd Ge Te Te Cu Cu Te Te Cd Ge Te Te Cu Cu Te Te Cd Ge Te Te Cu S S Si Si S S S S Si Si S S S S Si Si S S S S Si Si S S S S Si Si S S S S Si Si S S S S Si Si S S S S Si Si S S S S Si Si S S S S Si Si S S S S Si Si S S S S Si Si S S S S Si Si S S S S Si Si S S S S Si Si S S S S Si Si S S S S Si Si S S S S Si Si S S S S Si Si S S S S Si Si S S", "substrate_atoms": 128, "positions_from_the_learned_potential_A": [[3.08, 0.03, 7.34], [1.26, 4.59, 7.39], [4.93, 1.58, 7.39], [3.07, 3.07, 8.96], [12.3, 12.3, 9.08], [4.67, 4.69, 10.68], [1.47, 1.46, 10.69], [0.0, 3.08, 12.02], [3.08, 0.0, 12.02], [4.53, 1.63, 13.36], [1.63, 4.53, 13.36], [0.0, 0.0, 15.0], [3.08, 3.08, 15.0], [1.63, 1.63, 16.65], [4.53, 4.53, 16.65], [3.08, 0.0, 17.99], [0.0, 3.08, 17.99], [1.45, 4.7, 19.33], [4.7, 1.45, 19.33], [3.08, 3.08, 20.97], [0.0, 0.0, 20.97], [4.7, 4.7, 22.62], [1.45, 1.45, 22.62], [0.0, 3.08, 23.96], [3.08, 0.0, 23.96], [4.57, 1.6, 25.28], [1.63, 4.53, 25.31], [0.06, 0.08, 27.02], [3.18, 3.13, 26.9], [1.93, 1.59, 28.58], [4.46, 4.65, 28.61], [6.17, 3.02, 29.39], [3.08, 6.18, 7.34], [1.26, 10.75, 7.39], [4.93, 7.74, 7.39], [3.07, 9.22, 8.96], [12.3, 6.15, 9.08], [4.67, 10.85, 10.68], [1.47, 7.61, 10.69], [0.0, 9.23, 12.02], [3.08, 6.15, 12.02], [4.53, 7.78, 13.36], [1.63, 10.68, 13.36], [0.0, 6.15, 15.0], [3.08, 9.23, 15.0], [1.63, 7.78, 16.65], [4.53, 10.68, 16.65], [3.08, 6.15, 17.99], [0.0, 9.23, 17.99], [1.45, 10.85, 19.33], [4.7, 7.6, 19.33], [3.08, 9.23, 20.97], [0.0, 6.15, 20.97], [4.7, 10.85, 22.62], [1.45, 7.6, 22.62], [0.0, 9.23, 23.96], [3.08, 6.15, 23.96], [4.53, 7.77, 25.3], [1.59, 10.7, 25.28], [12.25, 6.08, 27.05], [2.97, 9.17, 26.9], [1.68, 7.66, 28.61], [4.24, 10.7, 28.58], [6.15, 9.22, 28.63], [9.23, 0.03, 7.34], [7.42, 4.59, 7.39], [11.08, 1.58, 7.39], [9.23, 3.07, 8.96], [6.15, 12.3, 9.08], [10.83, 4.69, 10.68], [7.62, 1.46, 10.69], [6.15, 3.08, 12.02], [9.23, 0.0, 12.02], [10.68, 1.63, 13.36], [7.78, 4.53, 13.36], [6.15, 0.0, 15.0], [9.23, 3.08, 15.0], [7.78, 1.63, 16.65], [10.68, 4.53, 16.65], [9.23, 0.0, 17.99], [6.15, 3.08, 17.99], [7.6, 4.7, 19.33], [10.85, 1.45, 19.33], [9.23, 3.08, 20.97], [6.15, 0.0, 20.97], [10.85, 4.7, 22.62], [7.6, 1.45, 22.62], [6.15, 3.08, 23.96], [9.23, 0.0, 23.96], [10.69, 1.62, 25.28], [7.73, 4.55, 25.28], [6.09, 12.22, 27.02], [9.14, 3.03, 26.88], [7.89, 1.45, 28.54], [10.4, 4.55, 28.59], [0.01, 3.06, 28.63], [9.23, 6.18, 7.34], [7.42, 10.75, 7.39], [11.08, 7.74, 7.39], [9.23, 9.22, 8.96], [6.15, 6.15, 9.08], [10.83, 10.85, 10.68], [7.62, 7.61, 10.69], [6.15, 9.23, 12.02], [9.23, 6.15, 12.02], [10.68, 7.78, 13.36], [7.78, 10.68, 13.36], [6.15, 6.15, 15.0], [9.23, 9.23, 15.0], [7.78, 7.78, 16.65], [10.68, 10.68, 16.65], [9.23, 6.15, 17.99], [6.15, 9.23, 17.99], [7.6, 10.85, 19.33], [10.85, 7.6, 19.33], [9.23, 9.23, 20.97], [6.15, 6.15, 20.97], [10.85, 10.85, 22.62], [7.6, 7.6, 22.62], [6.15, 9.23, 23.96], [9.23, 6.15, 23.96], [10.73, 7.75, 25.28], [7.77, 10.67, 25.29], [6.2, 6.22, 27.05], [9.32, 9.26, 26.87], [8.07, 7.74, 28.58], [10.55, 10.85, 28.54], [12.27, 9.28, 29.38], [10.95, 11.89, 48.65], [7.46, 0.4, 48.66], [6.74, 11.07, 47.49], [9.21, 12.3, 47.49], [9.92, 1.64, 46.35], [8.49, 10.65, 46.35], [7.26, 0.81, 43.73], [11.15, 11.5, 43.73], [10.44, 9.84, 42.59], [7.98, 8.61, 42.59], [8.69, 10.27, 41.45], [9.73, 2.04, 41.46], [10.96, 11.88, 38.91], [7.46, 0.42, 38.91], [6.75, 11.07, 37.77], [9.21, 0.0, 37.77], [9.92, 1.65, 36.63], [8.5, 10.65, 36.64], [7.22, 0.86, 34.01], [11.2, 11.44, 34.01], [7.99, 2.52, 32.93], [5.48, 1.31, 32.88], [8.7, 10.15, 31.75], [4.84, 11.99, 31.68], [1.1, 6.97, 48.65], [9.93, 7.78, 48.66], [9.21, 6.15, 47.49], [11.67, 7.38, 47.49], [0.08, 9.03, 46.35], [10.95, 5.73, 46.35], [9.73, 8.19, 43.73], [1.3, 6.57, 43.73], [0.6, 4.92, 42.59], [10.44, 3.69, 42.59], [11.15, 5.34, 41.45], [12.19, 9.42, 41.46], [1.11, 6.96, 38.91], [9.92, 7.81, 38.91], [9.21, 6.15, 37.77], [11.67, 7.38, 37.77], [0.08, 9.03, 36.63], [10.96, 5.73, 36.64], [9.74, 8.18, 34.14], [1.36, 6.62, 34.07], [10.43, 9.78, 32.92], [7.99, 8.54, 32.97], [11.09, 5.48, 31.9], [7.33, 6.82, 31.9], [3.56, 2.05, 48.65], [0.08, 2.86, 48.66], [11.67, 1.23, 47.49], [1.82, 2.46, 47.49], [2.54, 4.11, 46.35], [1.11, 0.81, 46.35], [12.19, 3.27, 43.73], [3.77, 1.65, 43.73], [3.06, 12.3, 42.59], [0.59, 11.08, 42.59], [1.31, 0.42, 41.45], [2.35, 4.5, 41.46], [3.57, 2.04, 38.91], [0.07, 2.88, 38.91], [11.67, 1.23, 37.77], [1.82, 2.46, 37.77], [2.54, 4.11, 36.63], [1.12, 0.81, 36.64], [12.21, 3.3, 34.05], [3.69, 1.69, 33.96], [0.58, 5.0, 32.95], [10.43, 3.76, 32.97], [1.29, 0.3, 31.67], [9.72, 2.15, 31.76], [6.03, 9.43, 48.65], [2.54, 10.25, 48.66], [1.82, 8.61, 47.49], [4.28, 9.84, 47.49], [5.0, 11.49, 46.35], [3.57, 8.19, 46.35], [2.34, 10.65, 43.73], [6.23, 9.04, 43.73], [5.52, 7.38, 42.59], [3.06, 6.15, 42.59], [3.77, 7.8, 41.45], [4.81, 11.88, 41.46], [6.03, 9.42, 38.91], [2.53, 10.27, 38.91], [1.83, 8.61, 37.77], [4.29, 9.84, 37.77], [5.0, 11.5, 36.63], [3.58, 8.19, 36.64], [2.43, 10.62, 33.98], [6.22, 9.0, 34.06], [3.06, 12.3, 32.82], [0.64, 10.99, 32.88], [3.88, 7.73, 31.69], [12.21, 9.28, 31.79], [8.49, 4.51, 48.65], [5.0, 5.32, 48.66], [4.28, 3.69, 47.49], [6.74, 4.92, 47.49], [7.46, 6.57, 46.35], [6.03, 3.27, 46.35], [4.8, 5.73, 43.73], [8.69, 4.11, 43.73], [7.98, 2.46, 42.59], [5.52, 1.23, 42.59], [6.23, 2.88, 41.45], [7.27, 6.96, 41.46], [8.5, 4.5, 38.91], [5.0, 5.34, 38.91], [4.29, 3.69, 37.77], [6.75, 4.92, 37.77], [7.46, 6.57, 36.63], [6.04, 3.27, 36.64], [4.76, 5.67, 34.06], [8.68, 4.12, 34.14], [5.54, 7.31, 32.95], [3.06, 6.15, 32.86], [6.21, 3.02, 31.79], [2.24, 4.58, 31.68]], "relaxed_positions_A": [[3.08, 0.03, 7.34], [1.26, 4.59, 7.39], [4.93, 1.58, 7.39], [3.07, 3.07, 8.96], [12.3, 12.3, 9.08], [4.67, 4.69, 10.68], [1.47, 1.46, 10.69], [0.0, 3.08, 12.02], [3.08, 0.0, 12.02], [4.53, 1.63, 13.36], [1.63, 4.53, 13.36], [0.0, 0.0, 15.0], [3.08, 3.08, 15.0], [1.63, 1.63, 16.65], [4.53, 4.53, 16.65], [3.08, 0.0, 17.99], [0.0, 3.08, 17.99], [1.45, 4.7, 19.33], [4.7, 1.45, 19.33], [3.08, 3.08, 20.97], [0.0, 0.0, 20.97], [4.7, 4.7, 22.62], [1.45, 1.45, 22.62], [0.0, 3.08, 23.96], [3.08, 0.0, 23.96], [4.57, 1.61, 25.28], [1.62, 4.54, 25.31], [0.07, 0.08, 27.0], [3.19, 3.14, 26.89], [1.92, 1.6, 28.58], [4.47, 4.66, 28.63], [6.16, 3.02, 29.38], [3.08, 6.18, 7.34], [1.26, 10.75, 7.39], [4.93, 7.74, 7.39], [3.07, 9.22, 8.96], [12.3, 6.15, 9.08], [4.67, 10.85, 10.68], [1.47, 7.61, 10.69], [0.0, 9.23, 12.02], [3.08, 6.15, 12.02], [4.53, 7.78, 13.36], [1.63, 10.68, 13.36], [0.0, 6.15, 15.0], [3.08, 9.23, 15.0], [1.63, 7.78, 16.65], [4.53, 10.68, 16.65], [3.08, 6.15, 17.99], [0.0, 9.23, 17.99], [1.45, 10.85, 19.33], [4.7, 7.6, 19.33], [3.08, 9.23, 20.97], [0.0, 6.15, 20.97], [4.7, 10.85, 22.62], [1.45, 7.6, 22.62], [0.0, 9.23, 23.96], [3.08, 6.15, 23.96], [4.53, 7.77, 25.31], [1.58, 10.7, 25.28], [12.25, 6.09, 27.03], [2.96, 9.16, 26.89], [1.68, 7.65, 28.63], [4.24, 10.7, 28.58], [6.15, 9.22, 28.66], [9.23, 0.03, 7.34], [7.42, 4.59, 7.39], [11.08, 1.58, 7.39], [9.23, 3.07, 8.96], [6.15, 12.3, 9.08], [10.83, 4.69, 10.68], [7.62, 1.46, 10.69], [6.15, 3.08, 12.02], [9.23, 0.0, 12.02], [10.68, 1.63, 13.36], [7.78, 4.53, 13.36], [6.15, 0.0, 15.0], [9.23, 3.08, 15.0], [7.78, 1.63, 16.65], [10.68, 4.53, 16.65], [9.23, 0.0, 17.99], [6.15, 3.08, 17.99], [7.6, 4.7, 19.33], [10.85, 1.45, 19.33], [9.23, 3.08, 20.97], [6.15, 0.0, 20.97], [10.85, 4.7, 22.62], [7.6, 1.45, 22.62], [6.15, 3.08, 23.96], [9.23, 0.0, 23.96], [10.69, 1.62, 25.29], [7.73, 4.55, 25.28], [6.08, 12.22, 27.0], [9.13, 3.02, 26.87], [7.88, 1.45, 28.56], [10.4, 4.55, 28.58], [0.01, 3.07, 28.66], [9.23, 6.18, 7.34], [7.42, 10.75, 7.39], [11.08, 7.74, 7.39], [9.23, 9.22, 8.96], [6.15, 6.15, 9.08], [10.83, 10.85, 10.68], [7.62, 7.61, 10.69], [6.15, 9.23, 12.02], [9.23, 6.15, 12.02], [10.68, 7.78, 13.36], [7.78, 10.68, 13.36], [6.15, 6.15, 15.0], [9.23, 9.23, 15.0], [7.78, 7.78, 16.65], [10.68, 10.68, 16.65], [9.23, 6.15, 17.99], [6.15, 9.23, 17.99], [7.6, 10.85, 19.33], [10.85, 7.6, 19.33], [9.23, 9.23, 20.97], [6.15, 6.15, 20.97], [10.85, 10.85, 22.62], [7.6, 7.6, 22.62], [6.15, 9.23, 23.96], [9.23, 6.15, 23.96], [10.73, 7.75, 25.28], [7.77, 10.68, 25.29], [6.21, 6.21, 27.03], [9.32, 9.28, 26.87], [8.06, 7.75, 28.58], [10.57, 10.86, 28.56], [12.28, 9.28, 29.38], [10.95, 11.89, 48.62], [7.47, 0.4, 48.63], [6.75, 11.07, 47.47], [9.21, 12.3, 47.47], [9.92, 1.64, 46.32], [8.49, 10.65, 46.32], [7.27, 0.81, 43.7], [11.15, 11.5, 43.7], [10.44, 9.84, 42.56], [7.98, 8.61, 42.56], [8.69, 10.27, 41.42], [9.73, 2.04, 41.43], [10.96, 11.88, 38.88], [7.46, 0.42, 38.88], [6.75, 11.07, 37.74], [9.21, 0.0, 37.74], [9.92, 1.65, 36.6], [8.5, 10.65, 36.61], [7.23, 0.86, 34.02], [11.19, 11.44, 34.01], [7.99, 2.53, 32.93], [5.48, 1.32, 32.89], [8.7, 10.14, 31.76], [4.84, 11.99, 31.7], [1.11, 6.97, 48.62], [9.93, 7.79, 48.63], [9.21, 6.15, 47.47], [11.67, 7.38, 47.47], [0.08, 9.03, 46.32], [10.96, 5.73, 46.32], [9.73, 8.19, 43.7], [1.31, 6.58, 43.7], [0.6, 4.92, 42.56], [10.44, 3.69, 42.56], [11.15, 5.34, 41.42], [12.19, 9.42, 41.43], [1.11, 6.96, 38.88], [9.92, 7.81, 38.88], [9.21, 6.15, 37.74], [11.67, 7.38, 37.74], [0.08, 9.03, 36.6], [10.96, 5.73, 36.61], [9.74, 8.17, 34.14], [1.36, 6.62, 34.09], [10.44, 9.77, 32.92], [8.0, 8.54, 32.98], [11.1, 5.49, 31.92], [7.32, 6.82, 31.92], [3.57, 2.05, 48.62], [0.08, 2.86, 48.63], [11.67, 1.23, 47.47], [1.83, 2.46, 47.47], [2.54, 4.11, 46.32], [1.11, 0.81, 46.32], [12.19, 3.27, 43.7], [3.77, 1.65, 43.7], [3.06, 12.3, 42.56], [0.6, 11.08, 42.56], [1.31, 0.42, 41.42], [2.35, 4.5, 41.43], [3.58, 2.04, 38.88], [0.08, 2.88, 38.88], [11.67, 1.23, 37.74], [1.83, 2.46, 37.74], [2.54, 4.11, 36.6], [1.12, 0.81, 36.61], [12.2, 3.3, 34.06], [3.69, 1.69, 33.98], [0.58, 4.99, 32.96], [10.43, 3.77, 32.98], [1.28, 0.3, 31.69], [9.72, 2.16, 31.76], [6.03, 9.43, 48.62], [2.55, 10.25, 48.63], [1.82, 8.61, 47.47], [4.29, 9.84, 47.47], [5.0, 11.49, 46.32], [3.57, 8.19, 46.32], [2.35, 10.65, 43.7], [6.23, 9.04, 43.7], [5.52, 7.38, 42.56], [3.06, 6.15, 42.56], [3.77, 7.8, 41.42], [4.81, 11.88, 41.43], [6.04, 9.42, 38.88], [2.54, 10.27, 38.88], [1.83, 8.61, 37.74], [4.29, 9.84, 37.74], [5.0, 11.5, 36.6], [3.58, 8.19, 36.61], [2.43, 10.62, 33.99], [6.23, 9.01, 34.07], [3.06, 12.3, 32.83], [0.64, 10.98, 32.89], [3.87, 7.74, 31.72], [12.22, 9.27, 31.81], [8.49, 4.51, 48.62], [5.01, 5.32, 48.63], [4.29, 3.69, 47.47], [6.75, 4.92, 47.47], [7.46, 6.57, 46.32], [6.03, 3.27, 46.32], [4.81, 5.73, 43.7], [8.69, 4.11, 43.7], [7.98, 2.46, 42.56], [5.52, 1.23, 42.56], [6.23, 2.88, 41.42], [7.27, 6.96, 41.43], [8.5, 4.5, 38.88], [5.0, 5.34, 38.88], [4.29, 3.69, 37.74], [6.75, 4.92, 37.74], [7.46, 6.57, 36.6], [6.04, 3.27, 36.61], [4.76, 5.68, 34.08], [8.68, 4.13, 34.14], [5.54, 7.31, 32.96], [3.06, 6.15, 32.88], [6.21, 3.03, 31.8], [2.25, 4.57, 31.71]], "largest_force_eV_per_A": 0.015}, "notes_on_the_results": {"known_limit": "Our DFT code often warns that a k-mesh, which is shifted off Γ, lacks the crystal's symmetry. For 107 bulk crystals with that warning, the HSE06 gaps were within 0.1 eV of VASP's. Its effect on the slabs is untested. ", "warnings": ["Cu₂CdGeTe₄'s bare levels, and so the dipole, are those of its partly filled plane, and may be far from a real surface's. So may the line-up, where the crystals hardly bond.", "The joined cell has rearranged, moving an atom of Cu in Cu₂CdGeTe₄ by 1.3 Å, and another search could end elsewhere.", "Alone, the slab of Cu₂CdGeTe₄ has rearranged, moving an atom of Cu by 1.3 Å. Its bare levels are that slab's, and the work is measured against it."]}, "run_times": ["structure search with the learned potential PET-MAD and D3 (248 atoms): 471 s on 16 vCPUs (AMD EPYC).", "r²SCAN+rVV10 potentials and edges of a bulk crystal in our DFT code, 2 runs (6 to 8 atoms): 4 to 7 s each on 16 vCPUs (AMD EPYC).", "HSE06 band edges of a bulk crystal in our DFT code, 2 runs (6 to 8 atoms): 7 to 37 s each on 16 vCPUs (AMD EPYC).", "r²SCAN+rVV10 relaxation of a slab in our DFT code, 3 runs (120 to 248 atoms): 84 to 975 s each on 16 vCPUs (Intel Xeon).", "r²SCAN+rVV10 single point of a slab in our DFT code, 3 runs (120 to 248 atoms): 66 to 334 s each on 16 vCPUs (Intel Xeon)."]}